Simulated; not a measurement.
{"title": "Zn dissolved in ordered TiAlN₂", "series": ["Guests in ordered TiAlN₂, between the sites", "Guests in ordered TiAlN₂, on the Al site", "Guests in ordered TiAlN₂, on the N site", "Guests in ordered TiAlN₂, on the Ti site", "Zn in conducting nitrides, between the sites", "Zn in conducting nitrides, on a metal's site", "Zn in conducting nitrides, on a non-metal's site"], "method": "Plane-wave PAW DFT in our DFT code, in a neutral periodic cell of the ideal crystal, of fixed size, at 0 K, with no zero-point energy or spin–orbit coupling. The learned potential PET-OMat-S 1.0 proposed starting structures, and gives none of the values. r²SCAN relaxed them with quicker settings: a 2×2×2 k-mesh, a smearing of 0.2 eV, coarser grids, larger cores for a host's late metals, and plane waves that fade out around 390 eV. r²SCAN's energies are single points at those structures, on a 6×6×6 mesh (interpolated from a coarser one) with that cutoff at 510 eV and a search for lower electronic and magnetic states, and are extrapolated from a smearing of 0.1 eV to none. PBEsol, RPBE and optB86b-vdW gave single points on the coarse mesh, with spin only where r²SCAN has moments and with those structures stretched to each one's own lattice, and take r²SCAN's correction for the mesh.", "definitions": "A solution energy is that of putting one guest atom in the crystal, and is positive where that costs energy. The guest comes from hexagonal close-packed Zn. A removed host atom joins its own pure element (hexagonal close-packed Ti; face-centred cubic Al; N₂ gas), so energies for different sites aren't for one equilibrium. A relaxation volume is by how much the defect would swell the crystal at a fixed shape (which the bulk modulus also assumes), from the cell's pressure. The strain energy is roughly what that swelling would take off the solution energy, and hasn't been taken off.", "known_errors": "These solution energies haven't been checked against measurements. In tests, a final mesh 1.6 times as dense moved 9 solution energies by 0.03 eV on average (0.9% of their size, and 0.06 eV at most). Cells of twice the size moved 15 solution energies by 0.05 eV on average (1.4% of their size, and 0.19 eV at most). VASP in our DFT code's place moved 9 solution energies by 0.01 eV on average (0.3% of their size, and 0.03 eV at most).", "host": {"name": "ordered TiAlN₂", "structure": "rock salt with its two metals in the γ-LiFeO₂ order, as a model of the random alloy", "space_group": "I4_1/amd (141)", "r²SCAN lattice constants, Å": [4.155, 4.155, 8.316], "r²SCAN bulk modulus, GPa": 278, "supercell": "128 sites, at least 11.75 Å from their images", "formation energy, eV per atom": {"r²SCAN": -1.56, "PBEsol": -1.51, "RPBE": -1.14, "optB86b-vdW": -1.54}, "r²SCAN mean Bader charges, e": {"Ti": 1.85, "Al": 2.54, "N": -2.19}}, "sites": {"on the Ti site": {"solution energy, eV": {"against pure Ti": {"r²SCAN": 3.33, "PBEsol": 3.62, "RPBE": 3.3, "optB86b-vdW": 3.54}}, "agreement": "r²SCAN, PBEsol, RPBE and optB86b-vdW put it from 3.30 to 3.62 eV, a spread of 10% of r²SCAN's value.", "in r²SCAN": {"guest's nearest atoms' distances, Å": {"N": [2.11, 2.11, 2.11, 2.11, 2.22, 2.22]}, "guest's Bader charge, e": 1.21, "guest's Bader volume, Å³": 8.0, "guest's moment, μB": 0.0, "relaxation volume, Å³": 1.0, "those distances in the perfect crystal, Å": {"N": [2.08, 2.08, 2.08, 2.08, 2.18, 2.18]}, "guest's distance from the site, Å": 0.0, "largest move of a host atom, Å": 0.05, "strain energy of the fixed cell, eV": 0.0, "atoms around the guest (x y z from it, Å)": "N 0.00 2.11 -0.08; N 0.00 -2.11 -0.08; N -2.11 0.00 0.08; N 2.11 0.00 0.08; N 0.00 0.00 2.22; N 0.00 0.00 -2.22; Al 2.04 2.04 0.00; Al -2.04 2.04 0.00; Al 2.04 -2.04 0.00; Al -2.04 -2.04 0.00; Al -2.05 0.00 2.06; Al 2.05 0.00 2.06; Al 0.00 2.05 -2.06; Al 0.00 -2.05 -2.06; Ti 0.00 2.10 2.12; Ti 0.00 -2.10 2.12; Ti -2.09 0.00 -2.13; Ti 2.09 0.00 -2.13"}}, "on the Al site": {"solution energy, eV": {"against pure Al": {"r²SCAN": 2.3, "PBEsol": 2.48, "RPBE": 2.3, "optB86b-vdW": 2.48}}, "agreement": "r²SCAN, PBEsol, RPBE and optB86b-vdW put it from 2.30 to 2.48 eV, a spread of 8% of r²SCAN's value.", "in r²SCAN": {"guest's nearest atoms' distances, Å": {"N": [2.07, 2.07, 2.18, 2.18, 2.18, 2.18]}, "guest's Bader charge, e": 1.2, "guest's Bader volume, Å³": 7.9, "guest's moment, μB": 0.0, "relaxation volume, Å³": 2.8, "those distances in the perfect crystal, Å": {"N": [1.98, 1.98, 2.08, 2.08, 2.08, 2.08]}, "guest's distance from the site, Å": 0.0, "largest move of a host atom, Å": 0.1, "strain energy of the fixed cell, eV": 0.01, "atoms around the guest (x y z from it, Å)": "N 0.00 0.00 -2.07; N 0.00 0.00 2.07; N -2.18 0.00 -0.10; N 0.00 2.18 0.10; N 2.18 0.00 -0.10; N 0.00 -2.18 0.10; Ti -2.07 0.00 2.06; Ti 2.07 0.00 2.06; Ti -2.07 2.07 0.00; Ti -2.07 -2.07 0.00; Ti 2.07 2.07 0.00; Ti 0.00 2.07 -2.07; Ti 2.07 -2.07 0.00; Ti 0.00 -2.07 -2.07; Al -2.07 0.00 -2.07; Al 2.07 0.00 -2.07; Al 0.00 2.07 2.08; Al 0.00 -2.07 2.08"}}, "on the N site": {"solution energy, eV": {"against pure N": {"r²SCAN": 9.75, "PBEsol": 9.14, "RPBE": 8.48, "optB86b-vdW": 9.21}}, "agreement": "r²SCAN, PBEsol, RPBE and optB86b-vdW put it from 8.48 to 9.75 eV, a spread of 13% of r²SCAN's value.", "in r²SCAN": {"guest's nearest atoms' distances, Å": {"Ti": [2.22, 2.22, 2.23], "Al": [2.24, 2.27, 2.27]}, "guest's Bader charge, e": -1.69, "guest's Bader volume, Å³": 16.8, "guest's moment, μB": 0.0, "relaxation volume, Å³": 13.7, "those distances in the perfect crystal, Å": {"Al": [1.98, 2.08, 2.08], "Ti": [2.08, 2.08, 2.18]}, "guest's distance from the site, Å": 0.1, "largest move of a host atom, Å": 0.2, "strain energy of the fixed cell, eV": 0.14, "atoms around the guest (x y z from it, Å)": "Ti -2.21 0.00 0.05; Ti 2.21 0.00 0.05; Ti 0.00 0.00 -2.23; Al 0.00 0.00 2.24; Al 0.00 2.27 -0.02; Al 0.00 -2.27 -0.02; N 0.00 2.13 2.01; N 0.00 -2.13 2.01; N 0.00 2.12 -2.04; N 0.00 -2.12 -2.04; N 2.12 2.11 -0.10; N -2.12 2.11 -0.10; N -2.12 -2.11 -0.10; N 2.12 -2.11 -0.10; N -2.10 0.00 -2.20; N 2.10 0.00 -2.20; N -2.13 0.00 2.21; N 2.13 0.00 2.21"}}, "added, as an interstitial": {"solution energy, eV": {"r²SCAN": 9.72, "PBEsol": 9.3, "RPBE": 9.14, "optB86b-vdW": 9.33}, "agreement": "r²SCAN, PBEsol, RPBE and optB86b-vdW put it from 9.14 to 9.72 eV, a spread of 6% of r²SCAN's value.", "in r²SCAN": {"form": "The guest lies off the sites, 1.67 Å from the nearest.", "guest's nearest atoms' distances, Å": {"N": [1.86, 1.86, 1.98, 1.98], "Al": [2.21, 2.21], "Ti": [2.24, 2.24]}, "guest's Bader charge, e": 0.62, "guest's Bader volume, Å³": 8.4, "guest's moment, μB": 0.0, "relaxation volume, Å³": 20.7, "atoms around the guest (x y z from it, Å)": "N 1.25 -0.95 -0.99; N -1.25 -0.95 0.99; N 1.04 1.22 1.15; N -1.04 1.22 -1.15; Al -1.42 -1.17 -1.22; Al 1.42 -1.17 1.22; Ti -1.24 1.36 1.28; Ti 1.24 1.36 -1.28; N -1.05 -0.92 -3.03; N 1.05 -0.92 3.04; Ti -1.07 -3.02 1.06; Ti 1.07 -3.02 -1.06; N 1.06 -3.01 1.15; N -1.06 -3.01 -1.15; Ti 1.06 -0.93 -3.13; Ti -1.06 -0.93 3.13; Al 3.19 -0.93 -1.05; Al -3.19 -0.93 1.05; N -3.23 -0.93 -0.95; Al -1.05 1.16 -3.12; N 3.23 -0.93 0.95; Al 1.05 1.16 3.12", "strain energy of the fixed cell, eV": 0.33}}}, "run_times": ["r²SCAN relaxation of the perfect supercell, in our DFT code (128 atoms): 61 s on 16 vCPUs (AMD EPYC).", "r²SCAN single points at the full cutoff, on the fine mesh with a search for lower electronic states, and on the coarse mesh, in our DFT code, 7 runs (128 to 129 atoms): 960 to 2,822 s each on 16 vCPUs (AMD EPYC, Intel Xeon).", "single points in PBEsol, RPBE, optB86b-vdW, in our DFT code, 5 runs (128 to 129 atoms): 77 to 781 s each on 8 vCPUs (AMD EPYC, Intel Xeon).", "relaxations of a reference crystal or molecule in each functional, in our DFT code, 10 runs (1 to 8 atoms): 6 to 107 s each on 8 vCPUs (AMD EPYC, Intel Xeon).", "a search for single sites' forms with the learned potential PET-OMat-S 1.0, which only proposes structures, 3 runs (128 atoms): 43 to 82 s each on 4 vCPUs (AMD EPYC, Intel Xeon).", "r²SCAN relaxations of one site, in our DFT code, 3 runs (128 atoms): 41 to 269 s each on 8 vCPUs (AMD EPYC, Intel Xeon).", "a search for forms and paths with the learned potential PET-OMat-S 1.0, which only proposes structures (129 atoms): 487 s on 8 vCPUs (AMD EPYC).", "a stretch of the search for the lowest path, which is many r²SCAN relaxations and elastic bands, in our DFT code (129 atoms): 986 s on 16 vCPUs (AMD EPYC)."]}